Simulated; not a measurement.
{"title": "B dissolved in MoP, between its sites and at its vacancies", "series": ["B in conducting borides, oxides and phosphides, at vacancies", "B in conducting borides, oxides and phosphides, between the sites", "Light impurities in MoP, at Mo vacancies", "Light impurities in MoP, at P vacancies", "Light impurities in MoP, between the sites"], "method": "Plane-wave PAW DFT in VASP 6.6.1, in a neutral periodic cell of the ideal crystal, of fixed size, with no spin–orbit coupling. The supercells have no spin, though PBEsol tested the guest's main structures for a moment. The learned potentials PET-OMat-S 1.0 and PET-MAD-S 1.6 proposed structures and shaped the optimiser's steps, and give none of the values. r²SCAN relaxed them with quicker settings: a coarse 2×2×2 k-mesh, a smearing of 0.2 eV, a cutoff of 400 eV, and softer PAW datasets, some with fewer semicore shells. Those also gave the guest's force constants, by central differences with the host held still. Its final energies are single points at 500 eV, with the recommended or harder datasets, on a 5×5×5 mesh in the coarse mesh's density (Harris's energy), extrapolated from a smearing of 0.1 eV to none. For those each structure was given any symmetry that it had within 0.1 Å, and stretched to those datasets' lattice, which was relaxed at 800 eV. r²SCAN+rVV10, PBEsol and RPBE gave single points at those structures on the coarse mesh, stretched to each one's own lattice (for r²SCAN+rVV10 only to first order, by the pressure), and take r²SCAN's correction for the mesh and its force constants. Each relaxed its own gases and elements.", "search": "Each potential relaxed the guest from starts all over the crystal and within 2.8 Å of each vacancy, and shook the lowest forms. Forms with a neighbour of another element in the vacancy, and the guest at that neighbour's site, were also sought. r²SCAN screened the unlike low ones by single points, and relaxed the likeliest. A lower form can be missed, and the guest meets no other defect or guest. Twenty random cases were searched again, harder and from another seed but with the same potentials. They gave no lower interstitial, and one trap that was 0.04 eV lower. ", "definitions": "A solution energy is that of putting one guest atom in the crystal, in the lowest form found, and is positive where that costs energy. It's static unless it has the zero-point energies, of the guest and the gas alone. At a vacancy the guest may take the empty site or lie beside it, and the removed atom joins its own pure element (body-centred cubic Mo; black P), so those energies are lower in a crystal that is poor in that element, and the sites are not for one equilibrium. A binding energy is that gained when an interstitial guest meets a vacancy that is already there. A solubility is the guests per host atom in equilibrium with 1 bar of each named gas, for an ideal gas and guests that don't meet. Above about −2 it only says how far the guest's activity must fall for the solution to be dilute, and any compound that the guest forms with the host would cap it. Values at a temperature count the guest's own harmonic vibrations and its equivalent places, but not the host's vibrations, expansion, melting or changes of phase, which can be worth a decade or two. A relaxation volume is the defect's swelling of the crystal at a fixed shape: the rise in the cell's pressure times its volume, over the bulk modulus for an even scaling of the perfect crystal. A free crystal's can differ much where the crystal is anisotropic or its atoms shift under pressure, and a small one even in sign. The strain energy is roughly what the even swelling would release, and hasn't been taken off.", "known_errors": "We found no sound measurement for this sort of guest and host, so these values are unchecked. In tests, a still finer mesh moved solution and binding energies by up to 0.07 eV (6%) in eight cases, harder datasets at 600 eV by up to 0.04 eV (1%) in six, and a self-consistent density moved five solution energies by up to 0.03 eV (1%). Seventeen metals' vacancies were within 3% of a second program's. The fine mesh's own correction can be 0.6 eV (20 to 60%), so the other methods, which borrow it, aren't wholly independent. The cell's size wasn't tested. Relaxation volumes come from the coarse mesh, and were up to 12% off for five interstitials, and probably about 20% for copper's vacancy, though one doubtful test gave 50%.", "host": {"name": "MoP", "structure": "WC type", "space_group": "P-6m2 (187)", "r²SCAN lattice constants, Å": [3.237, 3.237, 3.184], "r²SCAN bulk modulus, under a uniform stretch with no relaxation, GPa": 233, "supercell": "128 sites, about 13 Å or more from their images", "formation energy, eV per atom": {"r²SCAN": -0.7, "r²SCAN+rVV10": -0.72, "PBEsol": -0.76, "RPBE": -0.63}, "r²SCAN mean Bader charges, e": {"Mo": 0.76, "P": -0.76}}, "forms": {"as an interstitial": {"solution energy, eV": {"from α-rhombohedral B": {"static": {"r²SCAN": 2.47, "r²SCAN+rVV10": 2.45, "PBEsol": 2.31, "RPBE": 2.36}}, "from B₂H₆, leaving H₂": {"static": {"r²SCAN": 2.59, "r²SCAN+rVV10": 2.48, "PBEsol": 2.36, "RPBE": 2.5}, "with zero-point energies": {"r²SCAN": 2.24, "r²SCAN+rVV10": 2.13, "PBEsol": 2.02, "RPBE": 2.17}}}, "agreement": "r²SCAN, r²SCAN+rVV10, PBEsol and RPBE put the static solution energy from α-rhombohedral B from 2.31 to 2.47 eV, a spread of 6% of r²SCAN's value.", "log₁₀ of the solubility in this form": {"under B₂H₆ and H₂": {"100 °C": {"r²SCAN": -27.2, "r²SCAN+rVV10": -25.7, "PBEsol": -24.2, "RPBE": -26.2}, "400 °C": {"r²SCAN": -12.8, "r²SCAN+rVV10": -12.0, "PBEsol": -11.2, "RPBE": -12.3}, "800 °C": {"r²SCAN": -6.0, "r²SCAN+rVV10": -5.5, "PBEsol": -5.0, "RPBE": -5.7}}}, "r²SCAN's lowest form": {"form": "The guest lies 1.87 Å from the nearest site, which is one of P.", "guest's nearest atoms' distances, Å": {"P": [1.99, 1.99, 2.0], "Mo": [2.43, 2.43, 2.43, 2.43, 2.43, 2.43]}, "guest's Bader charge, e": -0.24, "guest's Bader volume, Å³": 7.2, "quanta of the guest's vibrations, meV": [42, 72, 72], "relaxation volume, Å³": 4.0, "strain energy of the fixed cell, eV": 0.01, "atoms around the guest (x y z from it, Å)": "P 0.00 -1.99 0.00; P 1.73 1.00 0.00; P -1.73 1.00 0.00; Mo 0.00 1.86 1.57; Mo 0.00 1.86 -1.57; Mo 1.61 -0.93 1.57; Mo 1.61 -0.93 -1.57; Mo -1.61 -0.93 1.57; Mo -1.61 -0.93 -1.57"}}, "at the Mo vacancy": {"lone vacancy's formation energy, eV": {"r²SCAN": 2.3, "r²SCAN+rVV10": 2.41, "PBEsol": 2.4, "RPBE": 2.09}, "solution energy, with the making of the vacancy, eV": {"from α-rhombohedral B": {"static": {"r²SCAN": 3.95, "r²SCAN+rVV10": 4.03, "PBEsol": 3.96, "RPBE": 3.69}}, "from B₂H₆, leaving H₂": {"static": {"r²SCAN": 4.07, "r²SCAN+rVV10": 4.07, "PBEsol": 4.01, "RPBE": 3.83}, "with zero-point energies": {"r²SCAN": 3.72, "r²SCAN+rVV10": 3.72, "PBEsol": 3.68, "RPBE": 3.5}}}, "binding energy, eV": {"static": {"r²SCAN": 0.82, "r²SCAN+rVV10": 0.82, "PBEsol": 0.75, "RPBE": 0.76}, "with zero-point energies": {"r²SCAN": 0.82, "r²SCAN+rVV10": 0.82, "PBEsol": 0.75, "RPBE": 0.76}}, "agreement": "r²SCAN, r²SCAN+rVV10, PBEsol and RPBE put the static binding energy from 0.75 to 0.82 eV, a spread of 9% of r²SCAN's value.", "log₁₀ of the vacancies per host atom that would trap half of the guests": {"100 °C": {"r²SCAN": -12.2, "r²SCAN+rVV10": -12.2, "PBEsol": -11.2, "RPBE": -11.3}, "400 °C": {"r²SCAN": -7.2, "r²SCAN+rVV10": -7.2, "PBEsol": -6.7, "RPBE": -6.8}, "800 °C": {"r²SCAN": -4.9, "r²SCAN+rVV10": -4.9, "PBEsol": -4.6, "RPBE": -4.6}}, "in r²SCAN": {"form": "The guest lies 1.84 Å from the nearest site, which is one of P. Site with no atom of its own within 0.7 Å: Mo (2.4 Å from the guest).", "guest's nearest atoms' distances, Å": {"P": [1.94, 1.94, 2.03], "Mo": [2.4, 2.4, 2.42]}, "guest's Bader charge, e": -0.07, "guest's Bader volume, Å³": 7.7, "quanta of the guest's vibrations, meV": [39, 70, 82], "relaxation volume, Å³": 0.7, "strain energy of the fixed cell, eV": 0.0, "atoms around the guest (x y z from it, Å)": "P 1.67 0.99 0.05; P -0.02 -1.94 0.05; P -1.76 1.01 0.08; Mo -1.66 -0.90 -1.48; Mo -0.05 1.88 -1.48; Mo 1.56 -0.90 1.62; Mo -1.68 -0.91 1.65; Mo -0.05 1.90 1.65"}}, "at the P vacancy": {"lone vacancy's formation energy, eV": {"r²SCAN": 3.19, "r²SCAN+rVV10": 3.32, "PBEsol": 3.19, "RPBE": 2.77}, "solution energy, with the making of the vacancy, eV": {"from α-rhombohedral B": {"static": {"r²SCAN": 1.25, "r²SCAN+rVV10": 1.27, "PBEsol": 1.21, "RPBE": 1.03}}, "from B₂H₆, leaving H₂": {"static": {"r²SCAN": 1.37, "r²SCAN+rVV10": 1.3, "PBEsol": 1.27, "RPBE": 1.17}, "with zero-point energies": {"r²SCAN": 1.01, "r²SCAN+rVV10": 0.94, "PBEsol": 0.92, "RPBE": 0.82}}}, "binding energy, eV": {"static": {"r²SCAN": 4.41, "r²SCAN+rVV10": 4.5, "PBEsol": 4.28, "RPBE": 4.1}, "with zero-point energies": {"r²SCAN": 4.42, "r²SCAN+rVV10": 4.51, "PBEsol": 4.3, "RPBE": 4.11}}, "agreement": "r²SCAN, r²SCAN+rVV10, PBEsol and RPBE put the static binding energy from 4.10 to 4.50 eV, a spread of 9% of r²SCAN's value.", "log₁₀ of the vacancies per host atom that would trap half of the guests": {"100 °C": {"r²SCAN": -60.0, "r²SCAN+rVV10": -61.2, "PBEsol": -58.3, "RPBE": -55.9}, "400 °C": {"r²SCAN": -33.5, "r²SCAN+rVV10": -34.1, "PBEsol": -32.5, "RPBE": -31.2}, "800 °C": {"r²SCAN": -21.1, "r²SCAN+rVV10": -21.5, "PBEsol": -20.6, "RPBE": -19.7}}, "in r²SCAN": {"form": "The guest is on a site of P, 0.0 Å from its centre.", "guest's nearest atoms' distances, Å": {"Mo": [2.39, 2.39, 2.39, 2.39, 2.39, 2.39]}, "guest's Bader charge, e": -0.72, "guest's Bader volume, Å³": 11.0, "quanta of the guest's vibrations, meV": [55, 55, 55], "relaxation volume, Å³": -6.1, "strain energy of the fixed cell, eV": 0.01, "atoms around the guest (x y z from it, Å)": "Mo 0.00 -1.80 -1.56; Mo 0.00 -1.80 1.56; Mo -1.56 0.90 -1.56; Mo -1.56 0.90 1.56; Mo 1.56 0.90 -1.56; Mo 1.56 0.90 1.56; P 0.00 0.00 3.18; P 0.00 0.00 -3.18; P 3.20 0.00 0.00; P -3.20 0.00 0.00; P -1.60 2.77 0.00; P 1.60 2.77 0.00; P 1.60 -2.77 0.00; P -1.60 -2.77 0.00"}}}, "run_times": ["a perfect crystal, relaxed in r²SCAN in VASP, 5 runs (1 to 12 atoms): 63 to 2,263 s each on 32 vCPUs (AMD EPYC, Intel Xeon).", "a perfect crystal, relaxed in PBEsol in VASP, 4 runs (1 to 12 atoms): 40 to 911 s each on 32 vCPUs (AMD EPYC, Intel Xeon).", "a perfect crystal, relaxed in RPBE in VASP, 4 runs (1 to 12 atoms): 49 to 3,740 s each on 32 vCPUs (AMD EPYC, Intel Xeon).", "a perfect crystal, relaxed in r²SCAN+rVV10 in VASP, 4 runs (1 to 12 atoms): 50 to 1,752 s each on 32 vCPUs (AMD EPYC, Intel Xeon).", "a reference gas, relaxed in r²SCAN in VASP, with its vibrations, 2 runs (2 to 8 atoms): 197 to 926 s each on 16 vCPUs (AMD EPYC).", "a reference gas, relaxed in PBEsol in VASP, with its vibrations, 2 runs (2 to 8 atoms): 195 to 347 s each on 16 vCPUs (AMD EPYC).", "a reference gas, relaxed in RPBE in VASP, with its vibrations, 2 runs (2 to 8 atoms): 90 to 338 s each on 16 vCPUs (AMD EPYC).", "a reference gas, relaxed in r²SCAN+rVV10 in VASP, with its vibrations, 2 runs (2 to 8 atoms): 550 to 2,376 s each on 16 vCPUs (AMD EPYC).", "single points in r²SCAN and r²SCAN+rVV10 in VASP, with Bader charges by critic2, and r²SCAN's levels on the fine mesh, 8 runs (127 to 129 atoms): 4,027 to 12,170 s each on 32 vCPUs (AMD EPYC, Intel Xeon).", "a PBEsol single point in VASP, on the coarse mesh, 8 runs (127 to 129 atoms): 669 to 2,818 s each on 16 vCPUs (AMD EPYC, Intel Xeon).", "a RPBE single point in VASP, on the coarse mesh, 8 runs (127 to 129 atoms): 900 to 1,391 s each on 16 vCPUs (AMD EPYC, Intel Xeon).", "a search for forms and paths with the learned potential PET-OMat-S 1.0, which only proposes structures (129 atoms): 373 s on 8 vCPUs (AMD EPYC).", "a search for forms and paths with the learned potential PET-MAD-S 1.6, which only proposes structures (129 atoms): 658 s on 8 vCPUs (Intel Xeon).", "the choice of the next runs, with any further paths from the learned potential PET-OMat-S 1.0, 3 runs: 2 to 3 s each on 4 vCPUs (AMD EPYC).", "a r²SCAN single point in VASP, to screen a proposed structure, 17 runs (127 to 129 atoms): 579 to 1,202 s each on 16 vCPUs (AMD EPYC, Intel Xeon).", "a r²SCAN relaxation in VASP, with the guest's force constants, 3 runs (128 to 129 atoms): 2,460 to 3,256 s each on 32 vCPUs (AMD EPYC, Intel Xeon).", "a r²SCAN search for a saddle in VASP, with the guest's force constants and a descent to its ends, 2 runs (129 atoms): 4,699 to 7,210 s each on 32 vCPUs (AMD EPYC, Intel Xeon).", "PBEsol single points in VASP, with and without spin, 4 runs (128 to 129 atoms): 1,946 to 2,637 s each on 16 vCPUs (AMD EPYC).", "a search for single sites' forms with the learned potential PET-MAD-S 1.6, which only proposes structures, 2 runs (127 atoms): 249 to 324 s each on 4 vCPUs (Intel Xeon).", "a search for single sites' forms with the learned potential PET-OMat-S 1.0, which only proposes structures, 2 runs (127 atoms): 168 to 253 s each on 4 vCPUs (Intel Xeon).", "a r²SCAN relaxation in VASP, 2 runs (127 atoms): 1,623 to 1,625 s each on 32 vCPUs (AMD EPYC).", "a search for the guest's forms at a vacancy with the learned potential PET-OMat-S 1.0, which only proposes structures, 4 runs (128 atoms): 78 to 143 s each on 8 vCPUs (AMD EPYC, Intel Xeon).", "a search for the guest's forms at a vacancy with the learned potential PET-MAD-S 1.6, which only proposes structures, 2 runs (128 atoms): 126 to 164 s each on 8 vCPUs (Intel Xeon)."]}